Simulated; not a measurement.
{"formula": "Sr8Y", "space_group": "I4/mmm", "property": "Bader charges", "method": {"name": "r²SCAN, with Bader's analysis of the density", "program": "our DFT code", "known_error": "In our tests on over 100 crystals, our DFT code's and VASP's mean charges of an element differed by 0.01 e in the median, and by about 0.3 e at most, in perchlorates, where our DFT code's match a calculation with all the electrons."}, "notes": ["Sites are numbered by element in the order of the structure's list, and are given only where an element's atoms differ by 0.05 e or more.", "A Bader charge is not an oxidation state: in a salt it's usually smaller, and in an alloy it also counts how the atoms share the space.", "Our own script averages the atoms' charges, and gives any maximum of the density on a bond between two like atoms of a non-metal or metalloid to those atoms.", "The remaining notes are on the crystal's structure and ground state.", "r²SCAN can give a metal moments that are too large, or that the real one lacks, and can choose the wrong order."], "caution": "Some of these results are doubtful; see the notes after them.", "values": {"mean_charges_e": null}, "structure": {"cell": {"a": 12.349, "c": 6.245}, "sites": [["Sr", "8h", 0.3408, 0.3408, 0], ["Sr", "8i", 0.3242, 0, 0], ["Y", "2a", 0, 0, 0]], "relaxed_in": "r²SCAN", "starting_structure": "a guess, made by putting other elements into a known structure and scaling its cell"}, "ground_state": {"method": "r²SCAN", "program": "our DFT code", "energy_above_hull_meV_per_atom": 87, "magnetic_order": "ferromagnetic", "kind_of_order_is_decided_in_this_method": false}, "notes_on_the_results": {"notes": ["A run for this analysis departs from the ground state's: the energy differs by over 25 meV per atom and a moment differs by 0.70 μB. So one of the two isn't converged, or they are in different states. For that reason its figures, which follow, don't count as the crystal's values.", "Bader charges, in e, as each element's mean: Sr +0.42 and Y −3.34.", "Where an element's atoms differ, their charges by site are: Sr1 +0.45 and Sr2 +0.39.", "The atoms' regions have mean volumes, in Å³, of: Sr 45.0 and Y 116.0.", "The remaining notes are on the crystal's structure and ground state.", "The magnetic order is undecided, since the lowest states are too close to rank with confidence."]}, "run_times": {"this_property": ["Our DFT code, r²SCAN single point with Bader charges, 2 runs (9 atoms, 180 k-points, spin-polarised): 50 to 55 s each on 16 vCPUs (AMD EPYC)."]}}